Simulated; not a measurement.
{"title": "Bi dissolved in ordered TiTaN₂", "series": ["Bi in conducting nitrides, on a metal's site", "Bi in conducting nitrides, on a non-metal's site", "Guests in ordered TiTaN₂, on the N site", "Guests in ordered TiTaN₂, on the Ta site", "Guests in ordered TiTaN₂, on the Ti site"], "method": "Plane-wave PAW DFT in our DFT code, in a neutral periodic cell of the ideal crystal, of fixed size, at 0 K, with no zero-point energy or spin–orbit coupling. The learned potential PET-OMat-S 1.0 proposed starting structures, and gives none of the values. r²SCAN relaxed them with quicker settings: a 2×2×2 k-mesh, a smearing of 0.2 eV, coarser grids, larger cores for a host's late metals, and plane waves that fade out around 390 eV. r²SCAN's energies are single points at those structures, on a 6×6×6 mesh (interpolated from a coarser one) with that cutoff at 510 eV and a search for lower electronic and magnetic states, and are extrapolated from a smearing of 0.1 eV to none. PBEsol, RPBE and optB86b-vdW gave single points on the coarse mesh, with spin only where r²SCAN has moments and with those structures stretched to each one's own lattice, and take r²SCAN's correction for the mesh. Tantalum has 13 valence electrons.", "definitions": "A solution energy is that of putting one guest atom in the crystal, and is positive where that costs energy. The guest comes from rhombohedral Bi. A removed host atom joins its own pure element (hexagonal close-packed Ti; body-centred cubic Ta; N₂ gas), so energies for different sites aren't for one equilibrium. A relaxation volume is by how much the defect would swell the crystal at a fixed shape (which the bulk modulus also assumes), from the cell's pressure. The strain energy is roughly what that swelling would take off the solution energy, and hasn't been taken off.", "known_errors": "These solution energies haven't been checked against measurements. In tests, a final mesh 1.6 times as dense moved 9 solution energies by 0.03 eV on average (0.9% of their size, and 0.06 eV at most). Cells of twice the size moved 15 solution energies by 0.05 eV on average (1.4% of their size, and 0.19 eV at most). VASP in our DFT code's place moved 9 solution energies by 0.01 eV on average (0.3% of their size, and 0.03 eV at most).", "host": {"name": "ordered TiTaN₂", "structure": "rock salt with its two metals in the γ-LiFeO₂ order, as a model of the random alloy", "space_group": "I4_1/amd (141)", "r²SCAN lattice constants, Å": [4.319, 4.319, 8.647], "r²SCAN bulk modulus, GPa": 322, "supercell": "128 sites, at least 12.22 Å from their images", "formation energy, eV per atom": {"r²SCAN": -1.5, "PBEsol": -1.53, "RPBE": -1.12, "optB86b-vdW": -1.53}, "r²SCAN mean Bader charges, e": {"Ti": 1.74, "Ta": 2.06, "N": -1.9}}, "sites": {"on the Ti site": {"solution energy, eV": {"against pure Ti": {"r²SCAN": 8.97, "PBEsol": 9.04, "RPBE": 8.41, "optB86b-vdW": 8.86}}, "agreement": "r²SCAN, PBEsol, RPBE and optB86b-vdW put it from 8.41 to 9.04 eV, a spread of 7% of r²SCAN's value.", "in r²SCAN": {"guest's nearest atoms' distances, Å": {"N": [2.31, 2.31, 2.32, 2.32, 2.32, 2.32]}, "guest's Bader charge, e": 1.67, "guest's Bader volume, Å³": 14.0, "guest's moment, μB": 0.0, "relaxation volume, Å³": 15.4, "those distances in the perfect crystal, Å": {"N": [2.14, 2.14, 2.16, 2.16, 2.16, 2.16]}, "guest's distance from the site, Å": 0.0, "largest move of a host atom, Å": 0.17, "strain energy of the fixed cell, eV": 0.18, "atoms around the guest (x y z from it, Å)": "N 0.00 0.00 2.31; N 0.00 0.00 -2.31; N 0.00 2.32 0.00; N 0.00 -2.32 0.00; N -2.32 0.00 0.00; N 2.32 0.00 0.00; Ti 2.25 0.00 -2.24; Ti -2.25 0.00 -2.24; Ti -0.01 2.25 2.25; Ti 0.00 -2.26 2.25; Ta 2.25 -2.27 0.01; Ta -2.25 2.27 0.00; Ta -2.26 -2.26 0.00; Ta 2.26 2.26 0.00; Ta -2.27 0.00 2.26; Ta 2.27 0.00 2.26; Ta 0.00 -2.27 -2.27; Ta 0.00 2.27 -2.27"}}, "on the Ta site": {"solution energy, eV": {"against pure Ta": {"r²SCAN": 7.14, "PBEsol": 7.34, "RPBE": 6.72, "optB86b-vdW": 7.13}}, "agreement": "r²SCAN, PBEsol, RPBE and optB86b-vdW put it from 6.72 to 7.34 eV, a spread of 9% of r²SCAN's value.", "in r²SCAN": {"guest's nearest atoms' distances, Å": {"N": [2.3, 2.3, 2.31, 2.31, 2.32, 2.32]}, "guest's Bader charge, e": 1.69, "guest's Bader volume, Å³": 14.1, "guest's moment, μB": 0.0, "relaxation volume, Å³": 13.0, "those distances in the perfect crystal, Å": {"N": [2.16, 2.16, 2.16, 2.16, 2.19, 2.19]}, "guest's distance from the site, Å": 0.01, "largest move of a host atom, Å": 0.15, "strain energy of the fixed cell, eV": 0.13, "atoms around the guest (x y z from it, Å)": "N 0.00 -2.30 0.02; N 0.00 2.30 0.02; N -2.31 0.00 0.00; N 2.31 0.00 0.00; N 0.00 0.00 -2.32; N 0.00 0.00 2.32; Ti 0.00 2.25 -2.22; Ti 0.00 -2.26 -2.21; Ti -2.23 -0.01 2.26; Ti -2.25 2.24 0.02; Ti 2.23 0.00 2.26; Ti 2.25 2.24 0.01; Ti -2.24 -2.25 0.00; Ti 2.25 -2.25 0.01; Ta -2.23 0.01 -2.27; Ta 2.24 0.00 -2.27; Ta 0.01 2.23 2.27; Ta 0.00 -2.24 2.27"}}, "on the N site": {"solution energy, eV": {"against pure N": {"r²SCAN": 11.97, "PBEsol": 12.27, "RPBE": 11.1, "optB86b-vdW": 12.03}}, "agreement": "r²SCAN, PBEsol, RPBE and optB86b-vdW put it from 11.10 to 12.27 eV, a spread of 10% of r²SCAN's value.", "in r²SCAN": {"guest's nearest atoms' distances, Å": {"Ti": [2.45, 2.5, 2.53], "Ta": [2.54, 2.54, 2.6], "N": [2.96, 2.99, 3.0, 3.02, 3.05, 3.07, 3.11, 3.12, 3.16]}, "guest's Bader charge, e": -0.88, "guest's Bader volume, Å³": 20.4, "guest's moment, μB": 0.0, "relaxation volume, Å³": 26.8, "those distances in the perfect crystal, Å": {"Ti": [2.14, 2.16, 2.16], "Ta": [2.16, 2.16, 2.19]}, "guest's distance from the site, Å": 0.11, "largest move of a host atom, Å": 0.44, "strain energy of the fixed cell, eV": 0.56, "atoms around the guest (x y z from it, Å)": "Ti 0.00 -0.19 2.44; Ti 0.05 2.49 -0.25; Ti -0.09 -2.52 -0.22; Ta 2.52 -0.11 -0.28; Ta -2.53 0.02 -0.28; Ta 0.00 -0.05 -2.60; N -0.03 2.14 2.05; N 2.19 0.00 2.04; N -2.19 -0.06 2.04; N 0.03 -2.26 2.00; N 2.20 2.11 -0.13; N -2.17 2.16 -0.13; N -2.22 -2.17 -0.14; N 2.17 -2.24 -0.14; N 0.01 2.14 -2.32; N -0.02 -2.24 -2.29; N 2.15 -0.03 -2.39; N -2.16 -0.02 -2.38"}}}, "run_times": ["r²SCAN relaxation of the perfect supercell, in our DFT code (128 atoms): 82 s on 16 vCPUs (AMD EPYC).", "r²SCAN single points at the full cutoff, on the fine mesh with a search for lower electronic states, and on the coarse mesh, in our DFT code (128 atoms): 733 s on 32 vCPUs (AMD EPYC).", "single points in PBEsol, RPBE, optB86b-vdW, in our DFT code (128 atoms): 118 s on 8 vCPUs (AMD EPYC).", "relaxations of a reference crystal or molecule in each functional, in our DFT code, 10 runs (1 to 8 atoms): 5 to 110 s each on 8 vCPUs (AMD EPYC).", "a search for single sites' forms with the learned potential PET-OMat-S 1.0, which only proposes structures, 3 runs (128 atoms): 72 to 91 s each on 4 vCPUs (AMD EPYC, Intel Xeon).", "r²SCAN relaxations of one site, in our DFT code, 3 runs (128 atoms): 113 to 305 s each on 8 vCPUs (AMD EPYC 9755).", "r²SCAN single points at the full cutoff, on the fine mesh with a search for lower electronic states, and on the coarse mesh, in our DFT code, 3 runs (128 atoms): 44 to 55 s each on one H100.", "single points in PBEsol, RPBE, optB86b-vdW, in our DFT code, 3 runs (128 atoms): 11 to 14 s each on one H100."]}